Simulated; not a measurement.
{"formula": "Hf3Zr3NiSn2", "space_group": "P-62m", "property": "orbital make-up of the electronic states", "method": {"name": "r²SCAN, with Löwdin's projections of the states", "program": "our DFT code", "known_error": "In our tests on 61 crystals, our DFT code and VASP agreed within 0.05 eV on a centre and 1 point on a share nine times in ten, but another choice of orbitals often changes a share by 10 to 60% of itself, and typically moves a centre by 0.1 eV, or by 0.3 for an early metal's d and 0.7 for a metal's p."}, "notes": ["Our DFT code projects the states on free atoms' orbitals, made orthogonal by Löwdin's method, and our own script averages over energy, so counts and shares are approximate.", "A shell's centre is the mean energy of the middle 80% of its filled states, over all its element's atoms, and its marks are the means around their 10% and 90% points. Its count includes its share of the bonds, so a formally empty shell has one too.", "Energies are from the Fermi level, and states are counted down to −12 eV, or −17 for Hf 5d, Zr 4d, Sn 5s and Sn 5p. A shell may have gaps between its marks, so its centre is a mean and needn't be a level. Weight in a distant band can pull a mark far out, and the centre too.", "Densities of states are of both spins, and are converged to about 5%, except beside narrow peaks and in dips. Those at the Fermi level are averaged over about 0.1 eV, so beside a steep edge they take in its tail.", "The rest of the states lies in shells that aren't named, such as most elements' outer s, or in no orbital, as between the atoms. Most metals' empty p shells aren't projected on, so their neighbours' counts and shares take in part of that weight.", "These states are calculated without spin–orbit coupling, which would split Hf 5d and Sn 5p."], "values": {"filled_shells": {"Hf 5d": {"electrons_per_atom": 3.0, "centre_eV": -1.68, "lower_mark_eV": -4.0, "upper_mark_eV": -0.3}, "Zr 4d": {"electrons_per_atom": 3.1, "centre_eV": -1.47, "lower_mark_eV": -4.4, "upper_mark_eV": -0.2}, "Ni 3d": {"electrons_per_atom": 8.7, "centre_eV": -2.68, "lower_mark_eV": -3.3, "upper_mark_eV": -1.6}, "Sn 5s": {"electrons_per_atom": 1.3, "centre_eV": -7.87, "lower_mark_eV": -8.9, "upper_mark_eV": -4.8}, "Sn 5p": {"electrons_per_atom": 3.0, "centre_eV": -2.68, "lower_mark_eV": -4.6, "upper_mark_eV": -0.9}}, "states_at_the_fermi_level_per_eV_per_atom": 0.75, "mean_states_per_eV_per_atom_in_ranges_from_the_fermi_level": {"−1.5 to 0 eV": 1.03, "−0.3 to 0 eV": 1.01, "0 to 0.3 eV": 0.69, "0 to 1.5 eV": 0.7}, "shares_at_the_fermi_level_percent": {"Zr 4d": 46, "Hf 5d": 34, "Sn 5p": 6, "Ni 3d": 6, "the rest": 8}, "states_at_the_fermi_level_per_eV_per_atom_of_its_element": {"Hf 5d": 0.76, "Zr 4d": 1.03, "Ni 3d": 0.4, "Sn 5s": 0.009, "Sn 5p": 0.2}}, "structure": {"cell": {"a": 7.861, "c": 3.551}, "sites": [["Hf", "3f", 0.2395, 0, 0], ["Zr", "3g", 0.6028, 0, 0.5], ["Ni", "1b", 0, 0, 0.5], ["Sn", "2c", "1/3", "2/3", 0]], "relaxed_in": "r²SCAN", "starting_structure": "a guess, made by putting other elements into another crystal's structure, and relaxing or resizing it with learned potentials"}, "ground_state": {"method": "r²SCAN", "program": "our DFT code", "energy_above_hull_meV_per_atom": 0, "magnetic_order": "none"}, "notes_on_the_results": {"notes": ["Within 1.5 eV of the Fermi level the density of states, per eV and atom and averaged over about 0.1 eV, is highest (1.53) at −0.35 eV. It stays above half of that from −1.28 to −0.03 eV. Within 1.5 eV of the Fermi level it is lowest (0.52) at +0.55 eV."]}, "run_times": {"this_property": ["Our DFT code, r²SCAN single point with density of states (9 atoms, 250 k-points, 1,900-point k-mesh for the density of states): 32 s on 16 vCPUs (AMD EPYC)."]}}